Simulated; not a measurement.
{"formula": "Bi2Pd3RhO8", "space_group": "P-1", "property": "magnetic ground state among collinear orders", "method": {"name": "r²SCAN", "program": "dft", "known_error": "On oxides and halides that come out as metals without a U in our tests, it told rightly whether a magnet has a net moment or is an antiferromagnet in 25 of 44, and gave moments to 32 of 38 that have no magnetic order. Its competing phases and elements may have used any of our builds. Put on one zero, their energies agreed within 0.13 meV per atom in nine of ten, but about one magnetic run in fifty ended in another state."}, "notes": ["The values leave out spin–orbit coupling."], "structure": {"cell": {"a": 5.596, "b": 6.06, "c": 6.455, "alpha": 114.63, "beta": 96.45, "gamma": 110.57}, "sites": [["Bi", "2i", 0.3611, 0.2459, 0.6511], ["Pd", "1a", 0, 0, 0], ["Pd", "1d", 0.5, 0, 0], ["Pd", "1g", 0, 0.5, 0.5], ["Rh", "1c", 0, 0.5, 0], ["O", "2i", 0.0169, 0.8642, 0.2393], ["O", "2i", 0.1463, 0.3967, 0.2273], ["O", "2i", 0.3371, 0.861, 0.6471], ["O", "2i", 0.3785, 0.6477, 0.9922]], "relaxed_in": "r²SCAN", "starting_structure": "a guess, made by putting other elements into another crystal's structure, and relaxing or resizing it with learned potentials"}, "values": {"magnetic_order": "none", "kind_of_order_is_decided_in_this_method": true, "net_moment_μB_per_formula_unit": 0.0}, "ground_state": {"method": "r²SCAN", "program": "dft", "energy_above_hull_meV_per_atom": 0}, "notes_on_the_results": {"notes": ["No lower state came from starting with parallel or opposed spins.", "The ground state's Fermi level lies about 0.5 eV below a gap of about 0.6 eV, with 1 hole between them for every 14 atoms."]}}